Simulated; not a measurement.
{"material": "amorphous Al₅₂Sc₂₇Mg₂₁ oxide", "family": "silicate, aluminate and oxynitride glasses", "design": {"Al": 52, "Mg": 21, "Sr": 0, "La": 0, "Y": 0, "Sc": 27, "Ta": 0, "Ti": 0, "nitrogen": 0}, "nominal_atomic_percent": {"Al": 21.71, "Sc": 11.27, "Mg": 8.77, "O": 58.25}, "method": "One small cell of this glass, which a learned potential quenched from the melt. r²SCAN in the DFT code relaxed the atoms without spin, in a cell whose volume the potential had set, and HSE06 was run on the result. A gap lies between a cell's highest filled and lowest empty levels at Γ, so tail and defect states count. The formation energy is from the elements' crystals and O₂ and N₂ molecules, with no correction. The quench is many orders of magnitude faster than any real melt's, and the glass has no hydrogen or pores, so a deposited film may be denser or lighter. This composition may crystallise or unmix when it is really melted.", "check_against_measurements": "None of these values has been checked against measurements.", "atoms_in_the_cell": {"Al": 17, "Mg": 7, "O": 46, "Sc": 9}, "shows_crystalline_order": false, "formation_energy_ev_per_atom": -3.216, "r2scan_gap_ev": 4.301, "hse06_gap_ev": 5.335, "relaxation": {"converged": true, "steps": 5, "energy_change_ev": -0.061, "largest_force_left_ev_per_angstrom": 0.053}, "structure_from_the_learned_potential": {"cubic_cell_side_angstrom": 9.72, "positions_angstrom": {"Al": [[6.502, 6.937, 5.102], [5.424, 5.163, 2.342], [5.649, 4.629, 7.485], [8.374, 5.95, 2.341], [9.297, 8.018, 5.718], [3.017, 5.89, 0.185], [0.529, 2.811, 5.99], [8.591, 1.203, 4.73], [1.556, 5.773, 5.193], [8.138, 6.238, 7.595], [3.668, 9.392, 9.021], [5.86, 6.983, 0.083], [3.823, 7.105, 7.295], [1.248, 8.175, 7.864], [7.815, 8.461, 3.062], [6.63, 1.441, 2.525], [6.488, 8.713, 7.537]], "Mg": [[6.6, 2.404, 6.206], [2.007, 2.528, 9.471], [1.011, 5.155, 8.035], [0.283, 1.539, 2.048], [8.12, 8.687, 0.359], [1.481, 4.488, 2.171], [3.46, 1.929, 6.886]], "O": [[0.08, 6.904, 7.208], [0.507, 9.32, 6.617], [6.676, 2.401, 1.046], [0.438, 1.966, 4.387], [4.523, 6.243, 1.191], [8.834, 4.946, 8.629], [1.904, 6.29, 1.501], [9.254, 4.463, 2.016], [7.542, 0.212, 8.588], [3.286, 1.28, 4.982], [8.854, 9.221, 4.442], [7.644, 7.885, 6.345], [6.921, 5.338, 1.408], [3.462, 8.519, 4.03], [4.625, 3.694, 2.945], [1.484, 2.182, 7.368], [4.747, 3.541, 6.349], [4.841, 5.927, 8.419], [0.477, 8.965, 9.29], [2.243, 4.71, 3.968], [8.617, 1.998, 6.396], [6.439, 8.061, 1.463], [3.843, 1.435, 8.895], [5.218, 7.772, 6.325], [6.512, 3.264, 8.216], [1.321, 9.705, 2.65], [5.38, 5.984, 3.944], [2.961, 8.842, 7.454], [9.602, 2.156, 0.054], [8.981, 7.565, 1.806], [8.045, 0.389, 2.178], [3.094, 6.005, 6.097], [0.681, 4.532, 6.128], [6.852, 5.496, 6.48], [6.243, 8.562, 4.034], [2.341, 6.836, 8.537], [7.297, 7.262, 8.772], [4.985, 0.756, 2.588], [2.016, 2.574, 1.775], [5.73, 0.673, 6.803], [5.199, 8.545, 8.868], [0.955, 7.362, 4.775], [7.927, 6.683, 3.911], [7.033, 1.883, 4.229], [2.364, 4.382, 9.32], [3.216, 8.801, 0.87]], "Sc": [[8.198, 3.736, 0.344], [4.068, 4.693, 4.771], [4.612, 8.386, 2.375], [3.454, 2.022, 3.013], [9.445, 0.955, 8.114], [1.701, 9.399, 4.54], [4.848, 9.507, 5.11], [1.286, 8.171, 1.395], [5.99, 1.559, 9.056]]}}, "structure_relaxed_by_dft": {"cubic_cell_side_angstrom": 9.72, "positions_angstrom": {"Al": [[6.509, 6.938, 5.104], [5.422, 5.182, 2.337], [5.659, 4.62, 7.475], [8.371, 5.945, 2.332], [9.305, 8.033, 5.736], [3.007, 5.88, 0.188], [0.51, 2.818, 5.976], [8.588, 1.204, 4.725], [1.561, 5.761, 5.198], [8.141, 6.248, 7.599], [3.664, 9.393, 9.018], [5.859, 6.994, 0.089], [3.819, 7.096, 7.306], [1.253, 8.178, 7.865], [7.822, 8.455, 3.071], [6.637, 1.432, 2.517], [6.483, 8.728, 7.543]], "Mg": [[6.595, 2.397, 6.193], [2.02, 2.523, 9.491], [1.004, 5.148, 8.049], [0.305, 1.543, 2.081], [8.108, 8.705, 0.374], [1.487, 4.484, 2.167], [3.448, 1.919, 6.872]], "O": [[0.084, 6.907, 7.226], [0.522, 9.324, 6.62], [6.689, 2.382, 1.029], [0.409, 1.991, 4.358], [4.514, 6.252, 1.181], [8.814, 4.943, 8.629], [1.89, 6.291, 1.498], [9.261, 4.462, 1.998], [7.543, 0.233, 8.594], [3.283, 1.268, 4.958], [8.855, 9.219, 4.446], [7.651, 7.875, 6.356], [6.916, 5.342, 1.399], [3.459, 8.492, 4.031], [4.635, 3.707, 2.939], [1.475, 2.182, 7.356], [4.758, 3.544, 6.33], [4.849, 5.91, 8.411], [0.488, 8.987, 9.291], [2.257, 4.697, 3.968], [8.613, 1.98, 6.396], [6.427, 8.068, 1.48], [3.837, 1.439, 8.89], [5.221, 7.76, 6.343], [6.524, 3.258, 8.216], [1.322, 9.685, 2.663], [5.376, 5.989, 3.944], [2.967, 8.845, 7.448], [9.62, 2.159, 0.066], [8.983, 7.563, 1.805], [8.053, 0.381, 2.183], [3.104, 6.005, 6.088], [0.672, 4.538, 6.13], [6.863, 5.485, 6.48], [6.237, 8.568, 4.038], [2.351, 6.839, 8.545], [7.299, 7.275, 8.783], [4.979, 0.763, 2.565], [2.029, 2.567, 1.791], [5.712, 0.675, 6.81], [5.201, 8.564, 8.88], [0.944, 7.347, 4.781], [7.919, 6.68, 3.898], [7.029, 1.882, 4.223], [2.356, 4.372, 9.334], [3.198, 8.814, 0.867]], "Sc": [[8.208, 3.736, 0.345], [4.075, 4.716, 4.766], [4.602, 8.403, 2.369], [3.467, 2.039, 3.003], [9.455, 0.968, 8.119], [1.717, 9.375, 4.527], [4.831, 9.474, 5.128], [1.276, 8.16, 1.383], [5.975, 1.568, 9.05]]}}, "run_times": ["a learned potential's quench at 7 K/ps in LAMMPS, 4 melts to a run, 4 runs (400 atoms): 3,688 to 4,239 s each on 4 vCPUs (AMD EPYC).", "a learned potential's quench of 6 small cells in LAMMPS (79 atoms): 273 s on 4 vCPUs (AMD EPYC).", "r²SCAN relaxation, 6 runs (79 atoms): 13 to 31 s each on 16 vCPUs (AMD EPYC, Intel Xeon).", "r²SCAN single point, 6 runs (79 atoms): 6 to 11 s each on 16 vCPUs (AMD EPYC, Intel Xeon).", "HSE06 single point, 6 runs (79 atoms): 11 to 28 s each on 16 vCPUs (AMD EPYC, Intel Xeon)."]}